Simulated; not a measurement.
{"material": "P6₃/mmc Na₃Sb(10-10) on C2/c Y₂SiO₅(11-1)", "family": "junctions of semiconductors and insulators", "design": {"substrate": "Y2SiO5", "film": "Na3Sb", "fit": 1}, "method": "One abrupt interface between two stoichiometric slabs in vacuum, at 0 K, with the film strained to the substrate. Indices are on the axes of each space group's standard setting. Each crystal was relaxed beforehand in r²SCAN+rVV10 in VASP. The learned potential PET-MAD ranked its faces and endings, and with D3 chose the arrangement, and but for magnetic metals and some other magnets set the film's thinning and inner displacements and each slab's far face, which DFT holds as they are. r²SCAN+rVV10 in our DFT code (PAW, 480 eV, dipole correction) relaxed up to 6 Å on each side of the interface, and the same atoms of each slab alone, for up to three pairs of endings. The values are those of the pair with the highest work of separation less the cost of its two cuts, which is the potential's less what the bare slabs gain in DFT. Band edges are those of the unstrained bulk crystals in HSE06, plus any spin–orbit shift from r²SCAN in VASP, lined up by the atoms' potentials in each slab's middle, and followed to the interface along any field there.", "check_against_measurements": {"summary": "The valence offsets were compared with published measurements on 103 pairs, whatever face was measured, and the conduction offsets on 40, many of them derived from measured gaps. They were 0.91 and 0.93 eV off (root mean square). Half of the valence offsets were within 0.38 eV, but 19 missed by over 1 eV, and the worst by 3.9 eV. Sorted afterwards, those with a face that is said to be made neutral by a partly filled plane, or with a warning of a field, did no better than predicting no change, and those with a gap of over 6 eV were about 1.2 eV off. The work and the dipole are unchecked. About a fifth of the library was added after this comparison: most of its magnets, ordered alloys and semimetals, every crystal of over 24 atoms, and those with Pr, Nd or a noble gas.", "properties": {"valence offset": {"bar": "missed, with a mean error in a change of 0.92 eV, against a bar of 0.35 and 1.76 for predicting no change", "least_change_taken_as_resolved": "0.95 eV"}, "conduction offset": {"bar": "missed, with a mean error in a change of 0.70 eV, against a bar of 0.35 and 1.42 for predicting no change", "least_change_taken_as_resolved": "0.95 eV"}}}, "known_limit": "Our DFT code often warns that a k-mesh, which is shifted off Γ, lacks the crystal's symmetry. For 107 bulk crystals with that warning, the HSE06 gaps were within 0.1 eV of VASP's. Its effect on the slabs is untested.", "warnings": ["Only those faces of Y₂SiO₅ that have small cells were tried, so it may have one of lower energy.", "Nothing tests how far the two crystals would react in time, or whether this interface could be grown. Other faces, endings or oxygen contents can give very different values."], "caution": "Some of these results are doubtful; see the notes after them.", "substrate": {"formula": "Y2SiO5", "space_group": "C2/c", "lattice_lengths_A": [14.412, 6.704, 10.377], "face": "(11-1)", "cells_in_the_ending": 1, "outer_planes_before_relaxing": "YO₂, YSiO₃ at 0.9 Å, Y₂O at 1.6 Å, O₂ at 2.1 Å (the cut goes through a plane of YO₃, and leaves it partly filled, with YO₂)", "on_the_relaxed_bare_face": "each element's outermost atom lies at a depth of 0.0 Å for O, 0.3 Å for Y and 1.0 Å for Si", "hse06_gap_eV": 6.56, "r2scan_rvv10_gap_without_spin_orbit_coupling_eV": 5.42, "spin_orbit_coupling_included": true, "bare_ionisation_energy_eV": 6.91, "bare_electron_affinity_eV": 0.35}, "film": {"formula": "Na3Sb", "space_group": "P6_3/mmc", "lattice_lengths_A": [5.298, 5.298, 9.427], "face": "(10-10)", "cells_in_the_ending": 1, "outer_planes_before_relaxing": "Na, Na₂Sb at 1.5 Å (the cut goes through a plane of Na₂, and leaves it partly filled, with Na)", "on_the_relaxed_bare_face": "each element's outermost atom lies at a depth of 0.0 Å for Na and 1.5 Å for Sb", "note": "The lattice lengths are the unstrained crystal's, and the bare levels the strained film's.", "hse06_gap_eV": 0.89, "r2scan_rvv10_gap_without_spin_orbit_coupling_eV": 0.99, "spin_orbit_coupling_included": true, "bare_ionisation_energy_eV": 3.08, "bare_electron_affinity_eV": 2.19}, "fit": "3 cells of Na₃Sb(10-10) on 2 of Y₂SiO₅(11-1), with [0001] along [112], in 151.7 Å² and 376 atoms; the film is strained by +1.5% and −0.2% in the plane and +0.0% along its normal", "values": {"valence_offset_eV": 4.1, "conduction_offset_eV": -1.57, "work_of_separation_J_per_m2": 0.95, "shortest_distance_across_A": 2.2, "interface_dipole_eV": 0.27, "alignment": "straddling (type I), with the lower conduction edge in Na₃Sb and the higher valence edge in Na₃Sb"}, "standard_errors": {}, "definitions": {"valence_offset_eV": "The film's valence edge less the substrate's.", "conduction_offset_eV": "The film's conduction edge less the substrate's.", "work_of_separation_J_per_m2": "The energy to part the interface into two relaxed slabs, with the film still strained.", "shortest_distance_across_A": "The shortest distance between an atom of the substrate and one of the film.", "interface_dipole_eV": "How far joining raises the film's levels against the substrate's, from where a common vacuum level puts them."}, "search": ["the learned potential PET-MAD, with D3's dispersion, relaxed 32 placings, and has a work of separation of 1.09 J/m² for this one", "Y₂SiO₅ ends, before relaxing and in one cell of its face, in YO₂, YSiO₃ at 0.9 Å, Y₂O at 1.6 Å, O₂ at 2.1 Å (the cut goes through a plane of YO₃, and leaves it partly filled, with YO₂)", "Na₃Sb ends, before relaxing and in one cell of its face, in Na, Na₂Sb at 1.5 Å (the cut goes through a plane of Na₂, and leaves it partly filled, with Na)"], "other_endings": [], "bonding": "shortest distance across 2.20 Å (Na–O, the film's atom first); contacts within 1.17 times their covalent radii and 0.7 Å of both atoms' shortest: Na–O 8.6 per nm² at 2.20–2.68 Å, Sb–Y 3.3 per nm² at 2.91–3.57 Å, Na–Si 0.7 per nm² at 2.98 Å, Na–Y 0.7 per nm² at 3.94 Å", "structure": {"cell_A": [[-0.104, 9.545, 0.0], [-15.895, 0.0, 0.0], [0.0, 0.0, 60.48]], "symbols": "O O Y O O Y O Si O Y Y O O O Si O O Si O O O Y Y O Si O Y O O Y O O O O Y O O Y O Si O Y Y O O O Si O O Si O O O Y Y O Si O Y O O Y O O O O Y O O Y O Si O Y Y O O O Si O O Si O O O Y Y O Si O Y O O Y O O O O Y O O Y O Si O Y Y O O O Si O O Si O O O Y Y O Si O Y O O Y O O O O Y O O Y O Si O Y Y O O O Si O O Si O O O Y Y O Si O Y O O Y O O O O Y O O Y O Si O Y Y O O O Si O O Si O O O Y Y O Si O Y O O Y O O O O Y O O Y O Si O Y Y O O O Si O O Si O O O Y Y O Si O Y O O Y O O O O Y O O Y O Si O Y Y O O O Si O O Si O O O Y Y O Si O Y O O Y O O Na Na Na Sb Na Na Sb Na Na Na Na Sb Na Na Sb Na Na Na Na Sb Na Na Sb Na Na Na Na Sb Na Na Sb Na Na Na Na Sb Na Na Sb Na Na Na Na Sb Na Na Sb Na Na Na Na Sb Na Na Sb Na Na Na Na Sb Na Na Sb Na Na Na Na Sb Na Na Sb Na Na Na Na Sb Na Na Sb Na Na Na Na Sb Na Na Sb Na Na Na Na Sb Na Na Sb Na Na Na Na Sb Na Na Sb Na Na Na Na Sb Na Na Sb Na Na Na Na Sb Na Na Sb Na", "substrate_atoms": 256, "positions_from_the_learned_potential_A": [[-4.4, 8.67, 7.6], [-7.03, 3.66, 7.77], [-3.86, 6.62, 7.92], [-7.79, 1.09, 8.7], [-5.33, 1.52, 8.37], [-6.54, 8.83, 8.46], [-2.5, 4.92, 8.39], [-6.71, 2.33, 8.62], [-5.76, 6.56, 8.8], [-3.55, 0.55, 9.18], [-7.48, 5.21, 9.23], [-0.42, 7.51, 9.23], [-3.08, 7.45, 9.75], [-2.62, 2.5, 9.74], [-2.64, 4.13, 9.8], [-6.78, 2.96, 10.16], [-5.4, 8.98, 10.3], [-1.59, 7.93, 10.28], [-1.85, 9.52, 10.51], [-1.24, 4.43, 10.65], [-3.95, 4.66, 10.64], [-4.78, 6.75, 11.16], [-0.73, 1.97, 11.06], [-6.59, 5.56, 11.32], [-5.66, 0.06, 11.78], [-1.39, 7.28, 11.76], [-5.56, 3.55, 11.9], [-7.23, 0.31, 11.95], [-4.78, 1.41, 11.95], [-0.47, 5.4, 12.57], [-5.12, 8.43, 12.71], [-7.54, 3.33, 12.83], [-1.66, 1.48, 13.07], [-4.22, 5.92, 13.23], [-0.94, 8.9, 13.31], [-4.44, 3.38, 13.91], [-2.01, 4.47, 13.92], [-3.67, 1.24, 13.94], [-7.77, 7.06, 14.02], [-3.58, 4.74, 14.16], [-2.77, 8.8, 14.52], [-0.61, 2.8, 14.71], [-4.6, 7.6, 14.77], [-5.35, 0.2, 15.08], [-0.1, 0.33, 15.24], [-7.63, 4.82, 15.42], [-7.74, 6.44, 15.53], [-3.9, 5.29, 15.67], [-2.5, 1.88, 15.79], [-6.61, 0.72, 15.93], [-6.72, 2.35, 16.04], [-6.3, 6.84, 16.23], [-1.05, 6.97, 16.39], [-1.9, 9.11, 16.7], [-5.79, 4.36, 16.75], [-3.73, 7.9, 16.94], [-2.82, 2.43, 17.31], [-6.58, 0.11, 17.44], [-2.73, 5.93, 17.52], [-4.39, 2.69, 17.55], [-1.96, 3.79, 17.55], [-5.57, 7.8, 18.16], [-2.18, 1.24, 18.23], [-4.73, 5.69, 18.4], [-6.78, 3.86, 18.66], [-1.39, 8.31, 18.82], [-5.95, 1.74, 18.9], [-1.61, 5.76, 19.5], [-7.13, 6.86, 19.51], [-0.84, 3.62, 19.53], [-4.94, 9.44, 19.62], [-0.76, 7.12, 19.75], [-7.79, 1.64, 20.11], [-5.73, 5.19, 20.3], [-1.67, 0.44, 20.36], [-2.52, 2.58, 20.67], [-5.22, 2.71, 20.83], [-4.8, 7.2, 21.02], [-4.91, 8.83, 21.12], [-1.07, 7.67, 21.26], [-7.62, 4.26, 21.38], [-3.78, 3.11, 21.52], [-3.89, 4.73, 21.63], [-3.48, 9.22, 21.82], [-6.17, 9.35, 21.98], [-6.92, 1.95, 22.29], [-2.97, 6.75, 22.34], [-0.8, 0.74, 22.53], [-7.94, 4.81, 22.9], [-3.75, 2.49, 23.03], [-7.85, 8.31, 23.11], [-1.56, 5.07, 23.14], [-7.08, 6.17, 23.14], [-2.63, 0.65, 23.75], [-7.3, 3.63, 23.83], [-1.91, 8.07, 23.99], [-3.95, 6.21, 24.27], [-6.4, 1.13, 24.38], [-3.12, 4.12, 24.5], [-6.84, 8.21, 25.25], [-4.31, 9.11, 24.97], [-5.96, 6.05, 25.17], [-2.32, 2.18, 25.34], [-5.82, 9.52, 25.28], [-4.97, 4.07, 25.74], [-2.87, 7.5, 25.88], [-6.8, 2.83, 25.93], [-7.62, 4.99, 26.27], [-2.37, 4.99, 26.51], [-2.05, 9.5, 26.77], [-2.07, 1.58, 26.83], [-5.92, 0.57, 26.78], [-4.72, 6.75, 27.0], [-0.96, 5.41, 27.3], [-1.2, 7.04, 27.4], [-0.54, 2.02, 27.23], [-3.19, 2.16, 27.88], [-4.2, 4.29, 27.83], [-15.79, 8.92, 27.63], [-6.0, 3.06, 28.12], [-5.13, 7.18, 28.56], [-0.92, 4.75, 28.78], [-5.03, 1.05, 28.79], [-6.72, 7.38, 28.61], [-4.37, 8.52, 29.09], [-7.88, 2.74, 29.29], [-4.54, 5.88, 29.37], [-7.22, 0.62, 29.17], [-12.35, 8.67, 7.6], [-14.97, 3.66, 7.77], [-11.81, 6.62, 7.92], [-15.74, 1.09, 8.7], [-13.28, 1.52, 8.37], [-14.49, 8.83, 8.46], [-10.44, 4.92, 8.39], [-14.66, 2.33, 8.62], [-13.7, 6.56, 8.8], [-11.5, 0.55, 9.18], [-15.43, 5.21, 9.23], [-8.36, 7.51, 9.23], [-11.02, 7.45, 9.75], [-10.57, 2.5, 9.74], [-10.59, 4.13, 9.8], [-14.72, 2.96, 10.16], [-13.35, 8.98, 10.3], [-9.54, 7.93, 10.28], [-9.8, 9.52, 10.51], [-9.19, 4.43, 10.65], [-11.9, 4.66, 10.64], [-12.72, 6.75, 11.16], [-8.67, 1.97, 11.06], [-14.54, 5.56, 11.32], [-13.61, 0.06, 11.78], [-9.34, 7.28, 11.76], [-13.51, 3.55, 11.9], [-15.18, 0.31, 11.95], [-12.72, 1.41, 11.95], [-8.41, 5.4, 12.57], [-13.07, 8.43, 12.71], [-15.49, 3.33, 12.83], [-9.61, 1.48, 13.07], [-12.17, 5.92, 13.23], [-8.88, 8.9, 13.31], [-12.39, 3.38, 13.91], [-9.96, 4.47, 13.92], [-11.62, 1.24, 13.94], [-15.71, 7.06, 14.02], [-11.53, 4.74, 14.16], [-10.72, 8.8, 14.52], [-8.55, 2.8, 14.71], [-12.55, 7.6, 14.77], [-13.29, 0.2, 15.08], [-8.04, 0.33, 15.24], [-15.57, 4.82, 15.42], [-15.69, 6.44, 15.53], [-11.85, 5.29, 15.67], [-10.45, 1.88, 15.79], [-14.55, 0.72, 15.93], [-14.67, 2.35, 16.04], [-14.25, 6.84, 16.23], [-9.0, 6.97, 16.39], [-9.85, 9.11, 16.7], [-13.74, 4.36, 16.75], [-11.68, 7.9, 16.94], [-10.76, 2.43, 17.31], [-14.53, 0.11, 17.44], [-10.68, 5.93, 17.52], [-12.34, 2.69, 17.55], [-9.9, 3.79, 17.55], [-13.51, 7.8, 18.16], [-10.13, 1.24, 18.23], [-12.68, 5.69, 18.4], [-14.73, 3.86, 18.66], [-9.34, 8.31, 18.82], [-13.9, 1.74, 18.9], [-9.56, 5.76, 19.5], [-15.08, 6.86, 19.51], [-8.79, 3.62, 19.53], [-12.89, 9.44, 19.62], [-8.7, 7.12, 19.75], [-15.74, 1.64, 20.11], [-13.67, 5.19, 20.3], [-9.62, 0.44, 20.36], [-10.47, 2.58, 20.67], [-13.16, 2.71, 20.83], [-12.75, 7.2, 21.02], [-12.86, 8.83, 21.12], [-9.02, 7.67, 21.26], [-15.57, 4.26, 21.38], [-11.73, 3.11, 21.52], [-11.84, 4.73, 21.63], [-11.42, 9.22, 21.82], [-14.12, 9.35, 21.98], [-14.86, 1.95, 22.29], [-10.91, 6.75, 22.34], [-8.75, 0.74, 22.53], [-15.88, 4.81, 22.9], [-11.7, 2.49, 23.03], [-15.8, 8.31, 23.11], [-9.51, 5.07, 23.14], [-15.02, 6.17, 23.14], [-10.58, 0.65, 23.75], [-15.25, 3.63, 23.83], [-9.85, 8.07, 23.99], [-11.93, 6.22, 24.27], [-14.39, 1.12, 24.4], [-11.07, 4.13, 24.47], [-14.8, 8.2, 25.3], [-12.29, 9.12, 24.97], [-13.93, 6.03, 25.19], [-10.12, 2.25, 25.23], [-13.8, 9.51, 25.31], [-12.93, 4.05, 25.74], [-10.84, 7.51, 25.88], [-14.72, 2.82, 25.93], [-15.58, 4.98, 26.38], [-10.32, 4.99, 26.45], [-9.86, 0.0, 26.6], [-9.99, 1.63, 26.72], [-13.86, 0.59, 26.82], [-12.69, 6.66, 27.03], [-8.89, 5.41, 27.2], [-9.1, 7.03, 27.27], [-8.51, 2.08, 27.25], [-11.21, 2.16, 27.65], [-12.08, 4.33, 27.8], [-7.89, 8.92, 27.49], [-13.85, 3.06, 28.26], [-13.04, 7.14, 28.6], [-8.81, 4.7, 28.66], [-12.83, 1.04, 28.8], [-14.64, 7.37, 28.72], [-12.23, 8.5, 28.96], [-15.76, 2.76, 29.2], [-12.57, 5.8, 29.42], [-15.01, 0.63, 29.28], [-10.38, 7.43, 52.88], [-13.01, 4.3, 51.33], [-12.95, 0.99, 51.33], [-13.03, 7.42, 51.4], [-10.37, 5.83, 49.88], [-10.4, 9.01, 49.87], [-10.33, 2.65, 50.09], [-13.03, 7.41, 48.36], [-12.98, 2.64, 48.42], [-10.34, 4.24, 46.87], [-10.31, 1.06, 46.87], [-10.38, 7.42, 46.87], [-7.71, 5.84, 45.34], [-7.75, 9.01, 45.34], [-7.68, 2.65, 45.34], [-10.38, 7.42, 43.81], [-10.33, 2.65, 43.81], [-12.99, 4.24, 42.28], [-12.96, 1.06, 42.28], [-13.03, 7.42, 42.28], [-10.36, 5.84, 40.75], [-10.4, 9.01, 40.75], [-10.33, 2.65, 40.75], [-13.03, 7.42, 39.22], [-12.98, 2.65, 39.22], [-10.34, 4.24, 37.69], [-10.31, 1.06, 37.69], [-10.38, 7.42, 37.69], [-7.71, 5.84, 36.17], [-7.75, 9.01, 36.17], [-7.68, 2.65, 36.17], [-10.35, 7.33, 34.41], [-10.39, 2.53, 34.47], [-13.93, 4.5, 33.78], [-12.91, 1.23, 33.02], [-13.12, 7.44, 33.19], [-11.3, 8.52, 31.06], [-8.22, 9.46, 31.03], [-10.41, 2.14, 31.3], [-7.97, 6.23, 30.05], [-15.68, 7.43, 52.88], [-2.41, 4.3, 51.33], [-2.35, 0.99, 51.33], [-2.43, 7.42, 51.4], [-15.67, 5.83, 49.88], [-15.7, 9.01, 49.87], [-15.63, 2.65, 50.09], [-2.43, 7.41, 48.36], [-2.38, 2.64, 48.42], [-15.64, 4.24, 46.87], [-15.61, 1.06, 46.87], [-15.68, 7.42, 46.87], [-13.01, 5.84, 45.34], [-13.05, 9.01, 45.34], [-12.98, 2.65, 45.34], [-15.68, 7.42, 43.81], [-15.63, 2.65, 43.81], [-2.4, 4.24, 42.28], [-2.36, 1.06, 42.28], [-2.43, 7.42, 42.28], [-15.66, 5.84, 40.75], [-15.7, 9.01, 40.75], [-15.63, 2.65, 40.75], [-2.43, 7.42, 39.22], [-2.38, 2.65, 39.22], [-15.64, 4.24, 37.69], [-15.61, 1.06, 37.69], [-15.68, 7.42, 37.69], [-13.01, 5.84, 36.17], [-13.05, 9.01, 36.17], [-12.98, 2.65, 36.17], [-15.76, 7.47, 34.5], [-15.69, 1.98, 34.84], [-2.01, 4.41, 33.14], [-2.46, 1.18, 32.71], [-2.4, 7.51, 32.9], [-15.03, 5.87, 30.5], [-15.42, 9.2, 31.36], [-15.59, 2.8, 32.11], [-11.85, 4.96, 31.39], [-5.08, 7.43, 52.88], [-7.71, 4.3, 51.33], [-7.65, 0.99, 51.33], [-7.73, 7.42, 51.4], [-5.07, 5.83, 49.88], [-5.1, 9.01, 49.87], [-5.03, 2.65, 50.09], [-7.73, 7.41, 48.36], [-7.68, 2.64, 48.42], [-5.05, 4.24, 46.87], [-5.01, 1.06, 46.87], [-5.08, 7.42, 46.87], [-2.41, 5.84, 45.34], [-2.45, 9.01, 45.34], [-2.38, 2.65, 45.34], [-5.08, 7.42, 43.81], [-5.03, 2.65, 43.81], [-7.7, 4.24, 42.28], [-7.66, 1.06, 42.28], [-7.73, 7.42, 42.28], [-5.06, 5.84, 40.75], [-5.1, 9.01, 40.75], [-5.03, 2.65, 40.75], [-7.73, 7.42, 39.22], [-7.68, 2.65, 39.22], [-5.05, 4.24, 37.69], [-5.01, 1.06, 37.69], [-5.08, 7.42, 37.69], [-2.41, 5.84, 36.17], [-2.45, 9.01, 36.17], [-2.38, 2.65, 36.17], [-5.0, 7.39, 34.57], [-4.96, 2.79, 34.61], [-7.86, 4.09, 33.0], [-7.38, 0.97, 33.5], [-7.62, 7.24, 33.01], [-4.87, 5.5, 31.6], [-4.93, 8.69, 31.51], [-5.29, 2.45, 31.61], [-2.4, 6.86, 29.74]], "relaxed_positions_A": [[-4.4, 8.67, 7.6], [-7.03, 3.66, 7.77], [-3.86, 6.62, 7.92], [-7.79, 1.09, 8.7], [-5.33, 1.52, 8.37], [-6.54, 8.83, 8.46], [-2.5, 4.92, 8.39], [-6.71, 2.33, 8.62], [-5.76, 6.56, 8.8], [-3.55, 0.55, 9.18], [-7.48, 5.21, 9.23], [-0.42, 7.51, 9.23], [-3.08, 7.45, 9.75], [-2.62, 2.5, 9.74], [-2.64, 4.13, 9.8], [-6.78, 2.96, 10.16], [-5.4, 8.98, 10.3], [-1.59, 7.93, 10.28], [-1.85, 9.52, 10.51], [-1.24, 4.43, 10.65], [-3.95, 4.66, 10.64], [-4.78, 6.75, 11.16], [-0.73, 1.97, 11.06], [-6.59, 5.56, 11.32], [-5.66, 0.06, 11.78], [-1.39, 7.28, 11.76], [-5.56, 3.55, 11.9], [-7.23, 0.31, 11.95], [-4.78, 1.41, 11.95], [-0.47, 5.4, 12.57], [-5.12, 8.43, 12.71], [-7.54, 3.33, 12.83], [-1.66, 1.48, 13.07], [-4.22, 5.92, 13.23], [-0.94, 8.9, 13.31], [-4.44, 3.38, 13.91], [-2.01, 4.47, 13.92], [-3.67, 1.24, 13.94], [-7.77, 7.06, 14.02], [-3.58, 4.74, 14.16], [-2.77, 8.8, 14.52], [-0.61, 2.8, 14.71], [-4.6, 7.6, 14.77], [-5.35, 0.2, 15.08], [-0.1, 0.33, 15.24], [-7.63, 4.82, 15.42], [-7.74, 6.44, 15.53], [-3.9, 5.29, 15.67], [-2.5, 1.88, 15.79], [-6.61, 0.72, 15.93], [-6.72, 2.35, 16.04], [-6.3, 6.84, 16.23], [-1.05, 6.97, 16.39], [-1.9, 9.11, 16.7], [-5.79, 4.36, 16.75], [-3.73, 7.9, 16.94], [-2.82, 2.43, 17.31], [-6.58, 0.11, 17.44], [-2.73, 5.93, 17.52], [-4.39, 2.69, 17.55], [-1.96, 3.79, 17.55], [-5.57, 7.8, 18.16], [-2.18, 1.24, 18.23], [-4.73, 5.69, 18.4], [-6.78, 3.86, 18.66], [-1.39, 8.31, 18.82], [-5.95, 1.74, 18.9], [-1.61, 5.76, 19.5], [-7.13, 6.86, 19.51], [-0.84, 3.62, 19.53], [-4.94, 9.44, 19.62], [-0.76, 7.12, 19.75], [-7.79, 1.64, 20.11], [-5.73, 5.19, 20.3], [-1.67, 0.44, 20.36], [-2.52, 2.58, 20.67], [-5.22, 2.71, 20.83], [-4.8, 7.2, 21.02], [-4.91, 8.83, 21.12], [-1.07, 7.67, 21.26], [-7.62, 4.26, 21.38], [-3.78, 3.11, 21.52], [-3.89, 4.73, 21.63], [-3.48, 9.22, 21.82], [-6.17, 9.35, 21.98], [-6.92, 1.95, 22.29], [-2.97, 6.75, 22.34], [-0.8, 0.74, 22.53], [-7.94, 4.81, 22.9], [-3.75, 2.49, 23.03], [-7.85, 8.31, 23.11], [-1.56, 5.07, 23.14], [-7.08, 6.17, 23.14], [-2.63, 0.65, 23.75], [-7.3, 3.63, 23.83], [-1.91, 8.07, 23.99], [-3.97, 6.23, 24.24], [-6.4, 1.15, 24.37], [-3.14, 4.13, 24.49], [-6.84, 8.22, 25.22], [-4.32, 9.13, 24.95], [-5.97, 6.05, 25.18], [-2.31, 2.2, 25.31], [-5.83, 9.53, 25.28], [-4.98, 4.08, 25.74], [-2.87, 7.51, 25.89], [-6.81, 2.84, 25.96], [-7.64, 5.0, 26.26], [-2.38, 5.04, 26.42], [-2.05, 9.51, 26.72], [-2.07, 1.59, 26.8], [-5.94, 0.58, 26.77], [-4.71, 6.74, 26.98], [-0.99, 5.41, 27.26], [-1.19, 7.03, 27.39], [-0.54, 2.01, 27.22], [-3.19, 2.16, 27.84], [-4.17, 4.29, 27.82], [-15.8, 8.92, 27.65], [-5.98, 3.07, 28.11], [-5.11, 7.19, 28.54], [-1.08, 4.69, 28.71], [-5.03, 1.07, 28.8], [-6.7, 7.38, 28.56], [-4.36, 8.54, 29.04], [-7.88, 2.77, 29.31], [-4.52, 5.89, 29.36], [-7.21, 0.64, 29.19], [-12.35, 8.67, 7.6], [-14.97, 3.66, 7.77], [-11.81, 6.62, 7.92], [-15.74, 1.09, 8.7], [-13.28, 1.52, 8.37], [-14.49, 8.83, 8.46], [-10.44, 4.92, 8.39], [-14.66, 2.33, 8.62], [-13.7, 6.56, 8.8], [-11.5, 0.55, 9.18], [-15.43, 5.21, 9.23], [-8.36, 7.51, 9.23], [-11.02, 7.45, 9.75], [-10.57, 2.5, 9.74], [-10.59, 4.13, 9.8], [-14.72, 2.96, 10.16], [-13.35, 8.98, 10.3], [-9.54, 7.93, 10.28], [-9.8, 9.52, 10.51], [-9.19, 4.43, 10.65], [-11.9, 4.66, 10.64], [-12.72, 6.75, 11.16], [-8.67, 1.97, 11.06], [-14.54, 5.56, 11.32], [-13.61, 0.06, 11.78], [-9.34, 7.28, 11.76], [-13.51, 3.55, 11.9], [-15.18, 0.31, 11.95], [-12.72, 1.41, 11.95], [-8.41, 5.4, 12.57], [-13.07, 8.43, 12.71], [-15.49, 3.33, 12.83], [-9.61, 1.48, 13.07], [-12.17, 5.92, 13.23], [-8.88, 8.9, 13.31], [-12.39, 3.38, 13.91], [-9.96, 4.47, 13.92], [-11.62, 1.24, 13.94], [-15.71, 7.06, 14.02], [-11.53, 4.74, 14.16], [-10.72, 8.8, 14.52], [-8.55, 2.8, 14.71], [-12.55, 7.6, 14.77], [-13.29, 0.2, 15.08], [-8.04, 0.33, 15.24], [-15.57, 4.82, 15.42], [-15.69, 6.44, 15.53], [-11.85, 5.29, 15.67], [-10.45, 1.88, 15.79], [-14.55, 0.72, 15.93], [-14.67, 2.35, 16.04], [-14.25, 6.84, 16.23], [-9.0, 6.97, 16.39], [-9.85, 9.11, 16.7], [-13.74, 4.36, 16.75], [-11.68, 7.9, 16.94], [-10.76, 2.43, 17.31], [-14.53, 0.11, 17.44], [-10.68, 5.93, 17.52], [-12.34, 2.69, 17.55], [-9.9, 3.79, 17.55], [-13.51, 7.8, 18.16], [-10.13, 1.24, 18.23], [-12.68, 5.69, 18.4], [-14.73, 3.86, 18.66], [-9.34, 8.31, 18.82], [-13.9, 1.74, 18.9], [-9.56, 5.76, 19.5], [-15.08, 6.86, 19.51], [-8.79, 3.62, 19.53], [-12.89, 9.44, 19.62], [-8.7, 7.12, 19.75], [-15.74, 1.64, 20.11], [-13.67, 5.19, 20.3], [-9.62, 0.44, 20.36], [-10.47, 2.58, 20.67], [-13.16, 2.71, 20.83], [-12.75, 7.2, 21.02], [-12.86, 8.83, 21.12], [-9.02, 7.67, 21.26], [-15.57, 4.26, 21.38], [-11.73, 3.11, 21.52], [-11.84, 4.73, 21.63], [-11.42, 9.22, 21.82], [-14.12, 9.35, 21.98], [-14.86, 1.95, 22.29], [-10.91, 6.75, 22.34], [-8.75, 0.74, 22.53], [-15.88, 4.81, 22.9], [-11.7, 2.49, 23.03], [-15.8, 8.31, 23.11], [-9.51, 5.07, 23.14], [-15.02, 6.17, 23.14], [-10.58, 0.65, 23.75], [-15.25, 3.63, 23.83], [-9.85, 8.07, 23.99], [-11.93, 6.23, 24.26], [-14.39, 1.12, 24.39], [-11.07, 4.13, 24.49], [-14.8, 8.19, 25.26], [-12.29, 9.14, 24.96], [-13.93, 6.03, 25.19], [-10.08, 2.25, 25.21], [-13.8, 9.51, 25.31], [-12.93, 4.06, 25.74], [-10.85, 7.53, 25.9], [-14.72, 2.82, 25.96], [-15.58, 4.97, 26.38], [-10.32, 5.01, 26.46], [-9.85, 0.02, 26.57], [-9.99, 1.64, 26.71], [-13.88, 0.58, 26.81], [-12.7, 6.67, 27.0], [-8.89, 5.43, 27.21], [-9.1, 7.05, 27.26], [-8.53, 2.09, 27.27], [-11.26, 2.15, 27.59], [-12.08, 4.31, 27.83], [-7.89, 8.95, 27.51], [-13.89, 3.08, 28.22], [-13.04, 7.16, 28.57], [-8.79, 4.74, 28.67], [-12.88, 1.07, 28.82], [-14.63, 7.36, 28.72], [-12.23, 8.53, 28.89], [-15.8, 2.79, 29.22], [-12.52, 5.85, 29.41], [-15.05, 0.65, 29.28], [-10.36, 7.44, 52.92], [-12.99, 4.31, 51.37], [-12.93, 1.0, 51.38], [-13.01, 7.43, 51.44], [-10.36, 5.84, 49.92], [-10.38, 9.01, 49.91], [-10.31, 2.66, 50.13], [-13.01, 7.42, 48.4], [-12.96, 2.65, 48.46], [-10.33, 4.25, 46.91], [-10.29, 1.07, 46.91], [-10.36, 7.43, 46.91], [-7.7, 5.84, 45.38], [-7.73, 9.02, 45.38], [-7.66, 2.66, 45.38], [-10.36, 7.43, 43.85], [-10.31, 2.66, 43.85], [-12.98, 4.25, 42.32], [-12.94, 1.07, 42.32], [-13.01, 7.43, 42.32], [-10.35, 5.84, 40.8], [-10.38, 9.02, 40.8], [-10.31, 2.66, 40.8], [-13.01, 7.43, 39.27], [-12.96, 2.66, 39.27], [-10.33, 4.25, 37.74], [-10.29, 1.07, 37.74], [-10.36, 7.43, 37.74], [-7.7, 5.84, 36.21], [-7.73, 9.02, 36.21], [-7.66, 2.66, 36.21], [-10.34, 7.42, 34.45], [-10.36, 2.51, 34.49], [-13.64, 4.42, 33.67], [-12.92, 1.17, 33.04], [-13.09, 7.44, 33.17], [-11.29, 8.54, 31.01], [-8.18, 9.6, 31.12], [-10.47, 2.18, 31.22], [-7.93, 6.3, 30.06], [-15.66, 7.44, 52.92], [-2.39, 4.31, 51.37], [-2.33, 1.0, 51.38], [-2.41, 7.43, 51.44], [-15.65, 5.84, 49.92], [-15.68, 9.01, 49.91], [-15.61, 2.66, 50.13], [-2.41, 7.42, 48.4], [-2.36, 2.65, 48.46], [-15.63, 4.25, 46.91], [-15.59, 1.07, 46.91], [-15.66, 7.43, 46.91], [-12.99, 5.84, 45.38], [-13.03, 9.02, 45.38], [-12.96, 2.66, 45.38], [-15.66, 7.43, 43.85], [-15.61, 2.66, 43.85], [-2.38, 4.25, 42.32], [-2.35, 1.07, 42.32], [-2.42, 7.43, 42.32], [-15.64, 5.84, 40.8], [-15.68, 9.02, 40.8], [-15.61, 2.66, 40.8], [-2.42, 7.43, 39.27], [-2.36, 2.66, 39.27], [-15.63, 4.25, 37.74], [-15.59, 1.07, 37.74], [-15.66, 7.43, 37.74], [-12.99, 5.84, 36.21], [-13.03, 9.02, 36.21], [-12.96, 2.66, 36.21], [-15.74, 7.43, 34.54], [-15.65, 2.07, 34.88], [-1.87, 4.48, 33.2], [-2.44, 1.23, 32.83], [-2.4, 7.52, 32.91], [-14.72, 5.93, 30.71], [-15.52, 9.25, 31.4], [-15.54, 2.83, 32.11], [-11.49, 5.16, 31.33], [-5.06, 7.44, 52.92], [-7.69, 4.31, 51.37], [-7.63, 1.0, 51.38], [-7.71, 7.43, 51.44], [-5.06, 5.84, 49.92], [-5.08, 9.01, 49.91], [-5.01, 2.66, 50.13], [-7.71, 7.42, 48.4], [-7.66, 2.65, 48.46], [-5.03, 4.25, 46.91], [-4.99, 1.07, 46.91], [-5.06, 7.43, 46.91], [-2.4, 5.84, 45.38], [-2.43, 9.02, 45.38], [-2.36, 2.66, 45.38], [-5.06, 7.43, 43.85], [-5.01, 2.66, 43.85], [-7.68, 4.25, 42.32], [-7.64, 1.07, 42.32], [-7.71, 7.43, 42.32], [-5.05, 5.84, 40.8], [-5.08, 9.02, 40.8], [-5.01, 2.66, 40.8], [-7.71, 7.43, 39.27], [-7.66, 2.66, 39.27], [-5.03, 4.25, 37.74], [-4.99, 1.07, 37.74], [-5.06, 7.43, 37.74], [-2.4, 5.84, 36.21], [-2.43, 9.02, 36.21], [-2.36, 2.66, 36.21], [-4.98, 7.4, 34.61], [-4.93, 2.98, 34.64], [-7.84, 4.09, 33.02], [-7.17, 0.94, 33.63], [-7.59, 7.25, 33.01], [-4.84, 5.48, 31.6], [-4.9, 8.69, 31.5], [-5.32, 2.44, 31.63], [-2.28, 6.66, 29.81]], "largest_force_eV_per_A": 0.066}, "notes_on_the_results": {"warnings": ["Y₂SiO₅'s bare levels, and so the dipole, are those of its partly filled plane, and may be far from a real surface's. So may the line-up, where the crystals hardly bond.", "Na₃Sb's bare levels, and so the dipole, are those of its partly filled plane, and may be far from a real surface's. So may the line-up, where the crystals hardly bond.", "The joined cell has rearranged, moving an atom of Na in Na₃Sb by 4.0 Å, and another search could end elsewhere."]}, "run_times": ["structure search with the learned potential PET-MAD and D3 (376 atoms): 1,326 s on 16 vCPUs (Intel Xeon).", "r²SCAN+rVV10 potentials and edges of a bulk crystal in our DFT code, 2 runs (8 to 32 atoms): 9 to 22 s each on 16 vCPUs (AMD EPYC, Intel Xeon).", "HSE06 band edges of a bulk crystal in our DFT code (32 atoms): 7 s on 60 vCPUs (AMD EPYC).", "HSE06 band edges of a bulk crystal in our DFT code (8 atoms): 10 s on 16 vCPUs (AMD EPYC).", "r²SCAN+rVV10 relaxation of a slab in our DFT code (376 atoms): 1,853 s on 60 vCPUs (Intel Xeon).", "r²SCAN+rVV10 single point of a slab in our DFT code (376 atoms): 368 s on 60 vCPUs (AMD EPYC).", "r²SCAN+rVV10 relaxation of a slab in our DFT code, 2 runs (120 to 256 atoms): 73 to 195 s each on 16 vCPUs (AMD EPYC).", "r²SCAN+rVV10 single point of a slab in our DFT code, 2 runs (120 to 256 atoms): 94 to 99 s each on 16 vCPUs (AMD EPYC)."]}